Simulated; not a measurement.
{"formula": "Gd6MoO12", "space_group": "R-3", "property": "magnetic ordering temperature, exchange couplings and magnons", "method": {"name": "r²SCAN fit to collinear orders' energies, with a classical Monte Carlo", "program": "The DFT code and UppASD 6.0.2", "known_error": "Our tests had too few crystals with such spins to give its error."}, "notes": ["These values belong to the calculated collinear order, which may well not be the real one, and another order would have others.", "The couplings are from the energies of collinear orders, with the relaxed crystal held. 13 runs were made, in cells of up to 38 atoms. The k-meshes have 24 to 54 points.", "The model leaves out anisotropy, which can hold a collinear order against a small gain.", "The Curie–Weiss temperature is much rougher than an ordering temperature, and can have the wrong sign where couplings compete.", "A coupling's neighbours are the number of such pairs that an atom of its first site has, on average.", "With the same couplings, quantum spins S would have mean-field and Curie–Weiss temperatures (S + 1)/S times as large as these classical ones.", "The model leaves out the spins' dipolar energy, which matters where they order at a few kelvin.", "The remaining notes are on the crystal's structure and ground state.", "The gap in r²SCAN is typically 20 to 30% too narrow, by our tests.", "r²SCAN can choose the wrong magnetic order, or give one to a crystal that really has none."], "caution": "Some of these results are doubtful; see the notes after them.", "structure": {"cell": {"a": 9.884, "c": 9.473}, "sites": [["Gd", "18f", 0.0445, 0.2563, 0.6447], ["Mo", "3a", 0, 0, 0], ["O", "18f", 0.0342, 0.2243, 0.4014], ["O", "18f", 0.0392, 0.1812, 0.8895]], "relaxed_in": "r²SCAN", "starting_structure": "a guess, made by putting other elements into another crystal's structure, and relaxing or resizing it with learned potentials"}, "values": {"neel_temperature_K": null, "mean_field_temperature_K": null, "curie_weiss_temperature_K": -25, "model_keeps_the_order": false, "magnon_bandwidth_meV": null, "mean_spins_with_what_they_induce_μB": {"Gd": 7.0}, "chief_couplings": [{"pair": "Gd–Gd", "distance_Å": 3.61, "neighbours": 2, "spins": "opposed", "J_meV": -0.99}, {"pair": "Gd–Gd", "distance_Å": 3.64, "neighbours": 1, "spins": "opposed", "J_meV": -1.26}, {"pair": "Gd–Gd", "distance_Å": 3.64, "neighbours": 4, "spins": "half opposed", "J_meV": -0.67}, {"pair": "Gd–Gd", "distance_Å": 4.06, "neighbours": 2, "spins": "parallel", "J_meV": -0.22}, {"pair": "Gd–Gd", "distance_Å": 5.43, "neighbours": 1, "spins": "opposed", "J_meV": -0.03}]}, "ground_state": {"method": "r²SCAN", "program": "dft", "energy_above_hull_meV_per_atom": 0, "magnetic_order": "antiferromagnetic"}, "notes_on_the_results": {"notes": ["They are fitted to E = −Σ J e·e over pairs of unit vectors, so a positive J favours parallel spins. There are 7 couplings, out to 5.4 Å, which take in those of longer bonds. Of the couplings, 1 is too small to tell from none, and taken as none. The fit misses the energies by 0.01 meV per spin, where those energies span 4.6 meV per spin.", "All of one atom's couplings add up to: Gd +2.76 meV. In such a sum each counts as positive where it favours this order. In the model, parallel spins lie 4.6 meV per spin above this order, with the structure held.", "Cooled in UppASD, the model ends in a spiral or canted state, 0.05 meV per spin below this order. That gain is 3.4% of the cooled state's energy. In that state the Gd–Gd pairs at 3.61 Å that are opposed in this order have a mean cosine of −0.75, and the Gd–Gd pairs at 3.64 Å that are parallel in this order have a mean cosine of +0.31.", "In a classical Monte Carlo (UppASD) the cooled state orders at 4.1 K, against 11 K in mean field. Since that state isn't the collinear order that was calculated, neither of its temperatures is given as a value."]}, "run_times": {"this_property": ["r²SCAN single point, 2 runs (19 atoms, 54 k-points, spin-polarised): 21 to 29 s each on 4 vCPUs (AMD EPYC).", "r²SCAN single point, 11 runs (spin-polarised): from 9 s (38 atoms, 3×3×3 k-mesh) to 33 s (38 atoms, 24 k-points) on 16 vCPUs (AMD EPYC), summing to 3.9 min.", "UppASD, classical Heisenberg Monte Carlo temperature scan with the model's ground state (6 spins and 30 couplings per cell, supercells of some thousands of spins): 35 s on 16 vCPUs (AMD EPYC).", "Together these used 75 vCPU-minutes."]}}